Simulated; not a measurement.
{"formula": "K2LiTiP2", "space_group": "Ibam", "property": "orbital make-up of the electronic states", "method": {"name": "r²SCAN, with Löwdin's projections of the states", "program": "our DFT code", "known_error": "In our tests on 61 crystals, our DFT code and VASP agreed within 0.05 eV on a centre and 1 point on a share nine times in ten, but another choice of orbitals often changes a share by 10 to 60% of itself, and typically moves a centre by 0.1 eV, or by 0.3 for an early metal's d and 0.7 for a metal's p."}, "notes": ["Our DFT code projects the states on free atoms' orbitals, made orthogonal by Löwdin's method, and our own script averages over energy, so counts and shares are approximate.", "A shell's centre is the mean energy of the middle 80% of its filled states, over all its element's atoms, and its marks are the means around their 10% and 90% points. Its count includes its share of the bonds, so a formally empty shell has one too.", "Energies are from the valence-band top, and states are counted down to −17 eV. A shell may have gaps between its marks, so its centre is a mean and needn't be a level. Weight in a distant band can pull a mark far out, and the centre too.", "The shares of the highest filled and the lowest empty state are means over any states that are degenerate with them. Those within 0.3 eV can differ, since a flatter band nearby can outweigh that state.", "The rest of the states lies in shells that aren't named, such as most elements' outer s, or in no orbital, as between the atoms. Most metals' empty p shells aren't projected on, so their neighbours' counts and shares take in part of that weight.", "The remaining notes are on the crystal's structure and ground state.", "r²SCAN can choose the wrong magnetic order, or give one to a crystal that really has none."], "caution": "The crystal's structure or ground state is in some doubt; see the notes after the results.", "values": {"filled_shells": {"K 3p": {"electrons_per_atom": 6.0, "centre_eV": -15.26, "lower_mark_eV": -15.4, "upper_mark_eV": -15.1}, "Ti 3d": {"electrons_per_atom": 2.8, "centre_eV": -1.76, "lower_mark_eV": null, "upper_mark_eV": -0.1}, "P 3p": {"electrons_per_atom": 4.5, "centre_eV": -2.3, "lower_mark_eV": -3.3, "upper_mark_eV": -1.6}}, "shares_within_0.3_eV_of_the_valence_band_top_percent": {"Ti 3d": 81, "P 3p": 8, "the rest": 11}, "shares_within_0.3_eV_of_the_conduction_band_bottom_percent": {"Ti 3d": 84, "P 3p": 4, "the rest": 12}, "shares_of_the_highest_filled_state_percent": {"Ti 3d": 89, "P 3p": 3, "the rest": 9}, "shares_of_the_lowest_empty_state_percent": {"Ti 3d": 86, "the rest": 14}}, "structure": {"cell": {"a": 6.291, "b": 14.675, "c": 6.199}, "sites": [["K", "8j", 0.2173, 0.1772, 0], ["Li", "4a", 0, 0, 0.25], ["Ti", "4b", 0.5, 0, 0.25], ["P", "8j", 0.2248, 0.4117, 0]], "relaxed_in": "r²SCAN", "starting_structure": "a guess, made by putting other elements into another crystal's structure, and relaxing or resizing it with learned potentials"}, "ground_state": {"method": "r²SCAN", "program": "our DFT code", "energy_above_hull_meV_per_atom": 0, "magnetic_order": "antiferromagnetic", "kind_of_order_is_decided_in_this_method": false}, "notes_on_the_results": {"notes": ["Part of Ti 3d lies far down, among the s bands, which pull its lower mark down to −4.9 eV, so that isn't given as a value.", "The highest energy at which K 3p holds most of the states is −15.13 eV, and the next band begins 4.60 eV above that.", "The remaining notes are on the crystal's structure and ground state.", "The magnetic order is undecided, since the lowest states are too close to rank with confidence.", "Without a U, the gap in r²SCAN of a compound with moments on an open d shell can be several times too narrow."]}, "run_times": {"this_property": ["Our DFT code, r²SCAN single point with density of states (24 atoms, 5×5×5 k-mesh, 10×10×10 k-mesh for the density of states, spin-polarised): 4.2 min on 16 vCPUs (Intel Xeon)."]}}